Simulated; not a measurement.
{"series": "Ordered monolayers: R = octyl; bare Ag(111); 4.63 molecules per nm²", "what_changes": "the head", "about": "These values are gathered from the members' own records, and the series may have further members that aren't given here. A pair of members is compared in the methods that have both. The methods disagree on it if two put it in opposite orders, each by more than any stated margin, and it's otherwise too close to tell if one is within that margin. Signs are counted likewise. A percentage is null where the mean size is within the margin. Agreement between methods doesn't show that they're right.", "quantities": [{"quantity": "the energy of the equation, per molecule, in eV", "methods_and_checks": ["Plane-wave PAW DFT in VASP 6.6.1, at 0 K with no vibrations. rev-vdW-DF2 relaxed the structures, and r²SCAN+rVV10, optB88-vdW and BEEF-vdW are single points on those. These calculations missed our marks against measured monolayers, as their changes of work function are off by 69 to 87%, mostly too negative, and their energies are unchecked. A second, harder search of 55 random layers found a packing over 0.1 eV lower for 3 of them, by up to 0.3 eV (16%). It moved their changes of work function, which depend strongly on the packing, by about 0.14 eV (12%) on average, and by up to 1.6 eV."], "members": [{"member": "R–COOH → RCOO* + ½ H₂", "rev-vdW-DF2": -0.81, "r²SCAN+rVV10": -1.05, "optB88-vdW": -1.21, "BEEF-vdW": -0.48}, {"member": "R–C≡CH → RCC* + ½ H₂", "rev-vdW-DF2": -0.67, "r²SCAN+rVV10": -0.85, "optB88-vdW": -0.94, "BEEF-vdW": -0.16}, {"member": "R–NH₂ → RNH₂*", "rev-vdW-DF2": -1.03, "r²SCAN+rVV10": -1.13, "optB88-vdW": -1.34, "BEEF-vdW": -0.69}, {"member": "R–OH → RO* + ½ H₂", "rev-vdW-DF2": -0.37, "r²SCAN+rVV10": -0.54, "optB88-vdW": -0.71, "BEEF-vdW": -0.01}, {"member": "R–PO(OH)₂ → RPO₃* + H₂", "note": "This layer is overcrowded: in rev-vdW-DF2 that of 3.47 per nm², at -0.46 eV a molecule, is lower even per area.", "rev-vdW-DF2": -0.15, "r²SCAN+rVV10": -0.55, "optB88-vdW": -0.63, "BEEF-vdW": 0.36}, {"member": "R–PO(OH)₂ → RPO₃H* + ½ H₂", "rev-vdW-DF2": -1.62, "r²SCAN+rVV10": -1.94, "optB88-vdW": -2.06, "BEEF-vdW": -1.07}, {"member": "R–SH → RS* + ½ H₂", "rev-vdW-DF2": -1.31, "r²SCAN+rVV10": -1.46, "optB88-vdW": -1.6, "BEEF-vdW": -0.84}, {"member": "R–SO₃H → RSO₃* + ½ H₂", "rev-vdW-DF2": -1.39, "r²SCAN+rVV10": -1.74, "optB88-vdW": -1.83, "BEEF-vdW": -0.99}], "agreement": {"margin": 0.1, "all methods": {"on_each_member's_sign": {"agree": 6, "disagree": 1, "too_close_to_tell": 1}, "on_each_pair's_order": {"agree": 24, "disagree": 0, "too_close_to_tell": 4}}, "r²SCAN+rVV10 against rev-vdW-DF2": {"on_each_member's_sign": {"agree": 8, "disagree": 0}, "on_each_pair's_order": {"agree": 25, "disagree": 0, "too_close_to_tell": 3}, "mean_difference": -0.239, "mean_absolute_difference_as_percent_of_the_mean_size": 26.0, "mean_absolute_difference_in_changes_between_members_as_percent_of_their_mean_size": 20.6}, "optB88-vdW against rev-vdW-DF2": {"on_each_member's_sign": {"agree": 8, "disagree": 0}, "on_each_pair's_order": {"agree": 26, "disagree": 0, "too_close_to_tell": 2}, "mean_difference": -0.371, "mean_absolute_difference_as_percent_of_the_mean_size": 40.4, "mean_absolute_difference_in_changes_between_members_as_percent_of_their_mean_size": 15.2}, "BEEF-vdW against rev-vdW-DF2": {"on_each_member's_sign": {"agree": 6, "disagree": 1, "too_close_to_tell": 1}, "on_each_pair's_order": {"agree": 26, "disagree": 0, "too_close_to_tell": 2}, "mean_difference": 0.434, "mean_absolute_difference_as_percent_of_the_mean_size": 47.2, "mean_absolute_difference_in_changes_between_members_as_percent_of_their_mean_size": 16.6}}}, {"quantity": "the change of work function, in eV", "methods_and_checks": ["Plane-wave PAW DFT in VASP 6.6.1, at 0 K with no vibrations. rev-vdW-DF2 relaxed the structures, and r²SCAN+rVV10, optB88-vdW and BEEF-vdW are single points on those. These calculations missed our marks against measured monolayers, as their changes of work function are off by 69 to 87%, mostly too negative, and their energies are unchecked. A second, harder search of 55 random layers found a packing over 0.1 eV lower for 3 of them, by up to 0.3 eV (16%). It moved their changes of work function, which depend strongly on the packing, by about 0.14 eV (12%) on average, and by up to 1.6 eV."], "members": [{"member": "R–COOH → RCOO* + ½ H₂", "rev-vdW-DF2": -0.49, "r²SCAN+rVV10": -0.41, "optB88-vdW": -0.48, "BEEF-vdW": -0.26}, {"member": "R–C≡CH → RCC* + ½ H₂", "rev-vdW-DF2": -1.6, "r²SCAN+rVV10": -1.59, "optB88-vdW": -1.56, "BEEF-vdW": -1.41}, {"member": "R–NH₂ → RNH₂*", "rev-vdW-DF2": -2.45, "r²SCAN+rVV10": -2.46, "optB88-vdW": -2.47, "BEEF-vdW": -2.34}, {"member": "R–OH → RO* + ½ H₂", "rev-vdW-DF2": -0.88, "r²SCAN+rVV10": -0.79, "optB88-vdW": -0.84, "BEEF-vdW": -0.67}, {"member": "R–PO(OH)₂ → RPO₃* + H₂", "note": "This layer is overcrowded: in rev-vdW-DF2 that of 3.47 per nm², at -0.46 eV a molecule, is lower even per area.", "rev-vdW-DF2": 0.45, "r²SCAN+rVV10": 0.7, "optB88-vdW": 0.48, "BEEF-vdW": 0.77}, {"member": "R–PO(OH)₂ → RPO₃H* + ½ H₂", "rev-vdW-DF2": -0.81, "r²SCAN+rVV10": -0.72, "optB88-vdW": -0.81, "BEEF-vdW": -0.57}, {"member": "R–SH → RS* + ½ H₂", "rev-vdW-DF2": -0.58, "r²SCAN+rVV10": -0.48, "optB88-vdW": -0.54, "BEEF-vdW": -0.35}, {"member": "R–SO₃H → RSO₃* + ½ H₂", "rev-vdW-DF2": -1.07, "r²SCAN+rVV10": -1.0, "optB88-vdW": -1.08, "BEEF-vdW": -0.82}], "agreement": {"margin": 0.3, "all methods": {"on_each_member's_sign": {"agree": 7, "disagree": 0, "too_close_to_tell": 1}, "on_each_pair's_order": {"agree": 22, "disagree": 0, "too_close_to_tell": 6}}, "r²SCAN+rVV10 against rev-vdW-DF2": {"on_each_member's_sign": {"agree": 8, "disagree": 0}, "on_each_pair's_order": {"agree": 22, "disagree": 0, "too_close_to_tell": 6}, "mean_difference": 0.085, "mean_absolute_difference_as_percent_of_the_mean_size": 8.4, "mean_absolute_difference_in_changes_between_members_as_percent_of_their_mean_size": 8.5}, "optB88-vdW against rev-vdW-DF2": {"on_each_member's_sign": {"agree": 8, "disagree": 0}, "on_each_pair's_order": {"agree": 22, "disagree": 0, "too_close_to_tell": 6}, "mean_difference": 0.0162, "mean_absolute_difference_as_percent_of_the_mean_size": 2.3, "mean_absolute_difference_in_changes_between_members_as_percent_of_their_mean_size": 3.0}, "BEEF-vdW against rev-vdW-DF2": {"on_each_member's_sign": {"agree": 7, "disagree": 0, "too_close_to_tell": 1}, "on_each_pair's_order": {"agree": 22, "disagree": 0, "too_close_to_tell": 6}, "mean_difference": 0.223, "mean_absolute_difference_as_percent_of_the_mean_size": 21.4, "mean_absolute_difference_in_changes_between_members_as_percent_of_their_mean_size": 6.8}}}]}